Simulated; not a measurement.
{"material": "P6₃/mcm Sc₅Si₃(0001) on P-3m1 La₂O₃(0001)", "family": "metals on semiconductors and insulators", "design": {"substrate": "La2O3", "film": "Sc5Si3", "fit": 1}, "method": "One abrupt interface between two stoichiometric slabs in vacuum, at 0 K, with the film strained to the substrate. Indices are on the axes of each space group's standard setting. Each crystal was relaxed beforehand in r²SCAN+rVV10 in VASP. The learned potential PET-MAD ranked its faces and endings, and with D3 chose the arrangement, and but for magnetic metals and some other magnets set the film's thinning and inner displacements and each slab's far face, which DFT holds as they are. r²SCAN+rVV10 in our DFT code (PAW, 480 eV, dipole correction) relaxed up to 6 Å on each side of the interface, and the same atoms of each slab alone, for up to three pairs of endings. The values are those of the pair with the highest work of separation less the cost of its two cuts, which is the potential's less what the bare slabs gain in DFT. Band edges are those of the unstrained bulk crystals in HSE06, plus any spin–orbit shift from r²SCAN in VASP, lined up by the atoms' potentials in each slab's middle, and followed to the interface along any field there.", "check_against_measurements": {"summary": "The barriers were compared with published measurements on 249 pairs, whatever face was measured and with a pair's two barriers related by its measured gap, and were 0.45 eV off for electrons and 0.53 for holes (root mean square), with the largest misses on wide gaps. Their differences between two substrates under one metal beat predicting none, though for electrons only narrowly without the gaps of over 5 eV, but those between two metals on one substrate didn't: they were 0.44 eV off against 0.38, though 70% of those measured at 0.2 eV or more had the right sign. The works were compared with those of 62 pairs, mostly from liquid drops on ceramics or glass and then raised by 28% (the median by which the solid metals' calculated surface energies exceed their liquids' measured surface tensions), and were 0.76 J/m² too high on average, most of all on nitrides, SiC and diamond, and their differences were worse than predicting none (1.04 against 0.54 J/m²). The dipole is unchecked. Where two metals' barriers were calculated to differ by 0.65 eV or more, the measured difference was typically a third of that, so a ranking of metals is the calculation's, and may not hold in real contacts. The 25 electron barriers that were calculated at 0.6 eV or less, with 1.5 eV or more for holes, were 0.5 eV too low on average. About a fifth of the library was added after this comparison: most of its magnets, ordered alloys and semimetals, every crystal of over 24 atoms, and those with Pr, Nd or a noble gas. Eleven electron barriers with those metals, seven of them Cr's, were then 0.77 eV off, or 0.43 without Cr on BN, which was 2.2 eV too low. Three more were stopped unfinished.", "properties": {"electron barrier": {"bar": "missed, with an error in a change of substrate of 0.63 eV, against a bar of 0.40 and 1.31 for predicting no change", "least_change_taken_as_resolved": "0.65 eV"}, "hole barrier": {"bar": "missed, with an error in a change of substrate of 0.80 eV, against a bar of 0.40 and 1.71 for predicting no change", "least_change_taken_as_resolved": "0.8 eV"}}, "failed": {"a barrier's change between two metals on one substrate": "an error of 0.44 eV, against a bar of 0.40 and 0.38 for predicting no change", "work of separation": "an error in a change of 1.04 J/m², against a bar of 0.45 and 0.54 for predicting no change"}}, "known_limit": "Against measurements of liquid metals on crystals with a gap, this method's works of separation did worse than predicting no change. They are those of ideal, clean faces, and can be many times the measured ones, above all on diamond, SiC and nitrides.", "warnings": ["Nothing tests how far the two crystals would react in time, or whether this interface could be grown. Other faces, endings or oxygen contents can give very different values."], "substrate": {"formula": "La2O3", "space_group": "P-3m1", "lattice_lengths_A": [3.924, 3.924, 6.077], "face": "(0001)", "cells_in_the_ending": 1, "outer_planes_before_relaxing": "O, La at 0.7 Å, O at 2.1 Å", "on_the_relaxed_bare_face": "each element's outermost atom lies at a depth of 0.0 Å for O and 0.6 Å for La", "hse06_gap_eV": 5.27, "r2scan_rvv10_gap_without_spin_orbit_coupling_eV": 4.18, "spin_orbit_coupling_included": true, "bare_ionisation_energy_eV": 6.37, "bare_electron_affinity_eV": 1.09}, "film": {"formula": "Sc5Si3", "space_group": "P6_3/mcm", "lattice_lengths_A": [7.882, 7.882, 5.826], "face": "(0001)", "cells_in_the_ending": 1, "outer_planes_before_relaxing": "Sc₃Si₃, Sc₂ at 1.5 Å, Sc₃Si₃ at 2.9 Å", "on_the_relaxed_bare_face": "each element's outermost atom lies at a depth of 0.0 Å for Si and 0.0 Å for Sc", "note": "The lattice lengths are the unstrained crystal's, and the bare levels the strained film's.", "bare_work_function_eV": 4.21}, "fit": "1 cell of Sc₅Si₃(0001) on 4 of La₂O₃(0001), with [2-1-10] along [11-20], in 53.3 Å² and 92 atoms; the film is strained by −0.4% and −0.4% in the plane and +0.3% along its normal", "values": {"electron_barrier_eV": 1.71, "hole_barrier_eV": 3.56, "work_of_separation_J_per_m2": 1.5, "shortest_distance_across_A": 2.02, "interface_dipole_eV": 1.41}, "standard_errors": {}, "definitions": {"electron_barrier_eV": "The substrate's conduction edge less the Fermi level.", "hole_barrier_eV": "The Fermi level less the substrate's valence edge.", "work_of_separation_J_per_m2": "The energy to part the interface into two relaxed slabs, with the film still strained.", "shortest_distance_across_A": "The shortest distance between an atom of the substrate and one of the film.", "interface_dipole_eV": "How far joining raises the film's levels against the substrate's, from where a common vacuum level puts them."}, "search": ["the learned potential PET-MAD, with D3's dispersion, relaxed 32 placings of 3 pairs of endings, and has a work of separation of 1.68 J/m² for this one", "La₂O₃ ends, before relaxing and in one cell of its face, in O, La at 0.7 Å, O at 2.1 Å", "Sc₅Si₃ ends, before relaxing and in one cell of its face, in Sc₃Si₃, Sc₂ at 1.5 Å, Sc₃Si₃ at 2.9 Å"], "other_endings": ["in the same DFT with Sc₅Si₃ ending in Sc₂, Sc₃Si₃ at 1.5 Å, Sc₂ at 2.9 Å, which ranks 0.27 J/m² behind: electron barrier 1.09 eV, hole barrier 4.18 eV, dipole +0.30 eV and work of separation 1.23 J/m², with a bare work function of 2.48 eV for Sc₅Si₃ and Sc–O nearest across (its joined cell's furthest atom, of O, moved 0.96 Å)", "in the same DFT with Sc₅Si₃ ending in Sc, Sc₃Si₃ at 1.5 Å, Sc₂ at 2.9 Å (the cut goes through a plane of Sc₂, and leaves it partly filled, with Sc), which ranks 0.30 J/m² behind: electron barrier 1.41 eV, hole barrier 3.86 eV, dipole +0.21 eV and work of separation 1.19 J/m², with a bare work function of 2.71 eV for Sc₅Si₃ and Sc–O nearest across (its joined cell's furthest atom, of O, moved 0.77 Å)"], "bonding": "shortest distance across 2.02 Å (Sc–O, the film's atom first); contacts within 1.17 times their covalent radii and 0.7 Å of both atoms' shortest: Sc–O 5.6 per nm² at 2.02 Å, Si–La 5.6 per nm² at 3.09 Å", "structure": {"cell_A": [[7.848, 0.0, 0.0], [-3.924, 6.797, 0.0], [0.0, 0.0, 43.2]], "symbols": "O La O La O O La O La O O La O La O O La O La O O La O La O O La O La O O La O La O O La O La O O La O La O O La O La O O La O La O O La O La O Sc Sc Sc Sc Sc Si Si Si Sc Sc Sc Sc Sc Si Si Si Sc Sc Sc Sc Sc Si Si Si Sc Sc Sc Sc Sc Si Si Si", "substrate_atoms": 60, "positions_from_the_learned_potential_A": [[-0.0, 2.26, 7.1], [1.96, 1.13, 7.73], [0.0, 0.01, 9.27], [-0.0, 2.26, 10.76], [1.96, 1.13, 11.43], [-0.0, 2.27, 13.2], [1.96, 1.13, 13.86], [0.0, 0.0, 15.35], [-0.0, 2.27, 16.84], [1.96, 1.13, 17.5], [-0.0, 2.27, 19.21], [1.93, 1.14, 19.9], [7.52, 0.3, 21.45], [-0.01, 2.26, 22.79], [1.44, 0.66, 23.9], [-1.96, 5.66, 7.1], [-0.0, 4.53, 7.73], [-1.96, 3.4, 9.27], [-1.96, 5.66, 10.76], [0.0, 4.53, 11.43], [-1.96, 5.66, 13.2], [-0.0, 4.53, 13.86], [5.89, 3.4, 15.35], [-1.96, 5.66, 16.84], [-0.0, 4.53, 17.5], [-1.98, 5.64, 19.36], [0.01, 4.5, 19.89], [-1.54, 3.53, 21.46], [-1.74, 5.33, 23.2], [0.66, 4.32, 23.9], [3.92, 2.26, 7.1], [5.88, 1.13, 7.73], [3.93, 0.01, 9.27], [3.92, 2.26, 10.76], [5.89, 1.13, 11.43], [3.92, 2.27, 13.2], [5.89, 1.13, 13.86], [3.92, -0.0, 15.35], [3.92, 2.27, 16.84], [5.89, 1.13, 17.5], [3.92, 2.29, 19.36], [5.9, 1.16, 19.89], [-0.01, 6.79, 22.02], [3.51, 2.23, 23.19], [5.73, 1.8, 23.9], [1.96, 5.66, 7.1], [3.92, 4.53, 7.73], [1.96, 3.4, 9.27], [1.96, 5.66, 10.76], [3.93, 4.53, 11.43], [1.96, 5.66, 13.2], [3.92, 4.53, 13.86], [1.96, 3.4, 15.35], [1.96, 5.66, 16.84], [3.92, 4.53, 17.5], [1.99, 5.66, 19.36], [3.92, 4.53, 20.09], [1.87, 2.95, 21.46], [2.13, 6.03, 23.2], [3.92, 4.53, 22.81], [-0.01, 6.8, 36.1], [3.92, 4.52, 36.1], [1.91, 2.25, 34.49], [6.88, 0.59, 34.48], [-0.97, 3.92, 34.48], [4.69, 2.26, 34.75], [1.56, 4.98, 34.75], [-2.36, 6.33, 34.75], [3.91, 4.52, 33.22], [-0.01, 6.79, 33.22], [5.92, 2.26, 31.71], [0.95, 3.91, 31.71], [0.95, 0.6, 31.71], [3.07, 2.26, 31.77], [2.37, 6.39, 31.76], [-1.55, 4.92, 31.77], [-0.01, 6.79, 30.3], [3.91, 4.52, 30.3], [1.9, 2.26, 28.86], [6.88, 0.6, 28.86], [-0.97, 3.91, 28.86], [4.73, 2.25, 28.85], [1.54, 4.95, 28.84], [-2.38, 6.37, 28.85], [3.91, 4.52, 27.34], [-0.01, 6.79, 27.34], [5.81, 2.19, 25.87], [0.95, 4.06, 25.87], [1.07, 0.53, 25.87], [3.0, 2.3, 26.26], [2.45, 6.42, 26.26], [-1.55, 4.84, 26.25]], "relaxed_positions_A": [[-0.0, 2.26, 7.1], [1.96, 1.13, 7.73], [0.0, 0.01, 9.27], [-0.0, 2.26, 10.76], [1.96, 1.13, 11.43], [0.0, 2.27, 13.2], [1.96, 1.13, 13.86], [0.0, 0.0, 15.35], [0.0, 2.27, 16.84], [1.96, 1.13, 17.5], [-0.0, 2.27, 19.19], [1.92, 1.13, 19.92], [7.58, 0.31, 21.41], [-0.0, 2.27, 22.82], [1.42, 0.64, 23.91], [-1.96, 5.66, 7.1], [-0.0, 4.53, 7.73], [-1.96, 3.4, 9.27], [-1.96, 5.66, 10.76], [0.0, 4.53, 11.43], [-1.96, 5.66, 13.2], [0.0, 4.53, 13.86], [5.89, 3.4, 15.35], [-1.96, 5.66, 16.84], [0.0, 4.53, 17.5], [-1.98, 5.64, 19.35], [0.02, 4.49, 19.92], [-1.56, 3.48, 21.41], [-1.74, 5.33, 23.2], [0.69, 4.32, 23.91], [3.92, 2.26, 7.1], [5.88, 1.13, 7.73], [3.93, 0.01, 9.27], [3.92, 2.26, 10.76], [5.89, 1.13, 11.43], [3.92, 2.27, 13.2], [5.89, 1.13, 13.86], [3.92, 0.0, 15.35], [3.92, 2.27, 16.84], [5.89, 1.13, 17.5], [3.91, 2.29, 19.35], [5.91, 1.17, 19.92], [-0.01, 6.8, 21.97], [3.52, 2.24, 23.2], [5.72, 1.83, 23.91], [1.96, 5.66, 7.1], [3.92, 4.53, 7.73], [1.96, 3.4, 9.27], [1.96, 5.66, 10.76], [3.93, 4.53, 11.43], [1.96, 5.66, 13.2], [3.92, 4.53, 13.86], [1.96, 3.4, 15.35], [1.96, 5.66, 16.84], [3.92, 4.53, 17.5], [1.99, 5.66, 19.35], [3.92, 4.53, 20.13], [1.83, 3.01, 21.42], [2.13, 6.03, 23.2], [3.92, 4.53, 22.78], [-0.0, 6.8, 36.16], [3.92, 4.52, 36.16], [1.91, 2.26, 34.55], [6.88, 0.6, 34.54], [-0.96, 3.92, 34.54], [4.7, 2.26, 34.81], [1.57, 4.98, 34.81], [-2.35, 6.33, 34.81], [3.92, 4.53, 33.27], [-0.01, 6.79, 33.28], [5.93, 2.26, 31.77], [0.95, 3.92, 31.77], [0.95, 0.6, 31.77], [3.07, 2.26, 31.82], [2.38, 6.39, 31.82], [-1.55, 4.93, 31.83], [-0.01, 6.79, 30.35], [3.92, 4.53, 30.35], [1.91, 2.26, 28.9], [6.89, 0.6, 28.9], [-0.96, 3.91, 28.9], [4.73, 2.25, 28.89], [1.55, 4.96, 28.89], [-2.37, 6.36, 28.89], [3.92, 4.53, 27.38], [-0.01, 6.79, 27.37], [5.82, 2.18, 25.9], [0.94, 4.05, 25.9], [1.07, 0.54, 25.9], [3.03, 2.31, 26.25], [2.44, 6.4, 26.25], [-1.56, 4.86, 26.25]], "largest_force_eV_per_A": 0.049}, "run_times": ["structure search with the learned potential PET-MAD and D3 (92 atoms): 234 s on 16 vCPUs (AMD EPYC).", "r²SCAN+rVV10 potentials and edges of a bulk crystal in our DFT code (5 atoms): 6 s on 16 vCPUs (AMD EPYC).", "HSE06 band edges of a bulk crystal in our DFT code (5 atoms): 7 s on 16 vCPUs (AMD EPYC).", "r²SCAN+rVV10 relaxation of a slab in our DFT code, 7 runs (32 to 92 atoms): 39 to 1,438 s each on 16 vCPUs (AMD EPYC).", "r²SCAN+rVV10 single point of a slab in our DFT code, 7 runs (32 to 92 atoms): 30 to 323 s each on 16 vCPUs (AMD EPYC)."]}